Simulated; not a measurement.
{"formula": "Ca(PF6)F", "space_group": "P-1", "property": "Bader charges", "method": {"name": "r²SCAN, with Bader's analysis of the density", "program": "our DFT code", "known_error": "In our tests on over 100 crystals, our DFT code's and VASP's mean charges of an element differed by 0.01 e in the median, and by about 0.3 e at most, in perchlorates, where our DFT code's match a calculation with all the electrons."}, "notes": ["A Bader charge is not an oxidation state: in a salt it's usually smaller, and in an alloy it also counts how the atoms share the space.", "Our own script averages the atoms' charges, and gives any maximum of the density on a bond between two like atoms of a non-metal or metalloid to those atoms.", "The remaining notes are on the crystal's structure and ground state.", "The gap of a halide in r²SCAN is typically 25 to 35% too narrow, by our tests."], "structure": {"cell": {"a": 4.449, "b": 7.227, "c": 6.987, "alpha": 75.19, "beta": 85.89, "gamma": 77.79}, "sites": [["Ca", "2i", 0.2188, 0.161, 0.3294], ["P", "2i", 0.3238, 0.3138, 0.8095], ["F", "2i", 0.0755, 0.1964, 0.9332], ["F", "2i", 0.0863, 0.5197, 0.8053], ["F", "2i", 0.1819, 0.3076, 0.6035], ["F", "2i", 0.267, 0.9003, 0.5957], ["F", "2i", 0.4296, 0.5692, 0.3066], ["F", "2i", 0.4404, 0.8918, 0.1903], ["F", "2i", 0.458, 0.3138, 0.0201]], "relaxed_in": "r²SCAN", "starting_structure": "a guess, made by putting other elements into another crystal's structure, and relaxing or resizing it with learned potentials"}, "values": {"mean_charges_e": {"Ca": 1.73, "P": 4.01, "F": -0.82}, "mean_basin_volumes_Å3": {"Ca": 12.0, "P": 2.1, "F": 13.1}}, "ground_state": {"method": "r²SCAN", "program": "our DFT code", "energy_above_hull_meV_per_atom": 0, "magnetic_order": "none"}, "run_times": {"this_property": ["Our DFT code, r²SCAN single point with Bader charges (18 atoms, 210 k-points): 16 s on 16 vCPUs (AMD EPYC)."]}}